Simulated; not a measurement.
{"series": "Light impurities in Os, at vacancies", "what_changes": "the guest", "about": "These values are gathered from the members' own records, and the series may have further members that aren't given here. A pair of members is compared in the methods that have both. The methods disagree on it if two put it in opposite orders, each by more than any stated margin, and it's otherwise too close to tell if one is within that margin. Signs are counted likewise. A percentage is null where the mean size is within the margin. Agreement between methods doesn't show that they're right.", "quantities": [{"quantity": "the static solution energy from the guest's element, with the removed atom going to its own pure element, in eV", "methods_and_checks": [{"for": ["H"], "about": "Calculated in VASP, in an ideal crystal, at r²SCAN's structures, which began from learned potentials' searches. The other methods are single points. A check against measurements of hydrogen in metals met our marks for the heats of solution, solubilities and vacancies' binding or dissociation energies."}, {"for": ["B", "C", "N", "O"], "about": "Calculated in VASP, in an ideal crystal, at r²SCAN's structures, which began from learned potentials' searches. The other methods are single points. A check against measurements of B, C, N or O in metals missed our marks for the heats of solution."}, {"for": ["F"], "about": "Calculated in VASP, in an ideal crystal, at r²SCAN's structures, which began from learned potentials' searches. The other methods are single points. We found no sound measurement for this sort of guest and host, so these values are unchecked."}], "members": [{"member": "H", "note": "The guest's element is taken as H₂ gas.", "r²SCAN": 3.31, "r²SCAN+rVV10": 3.43, "PBEsol": 3.32, "RPBE": 3.25}, {"member": "B", "note": "The guest's element is taken as α-rhombohedral B.", "r²SCAN": 2.96, "r²SCAN+rVV10": 3.05, "PBEsol": 2.98, "RPBE": 2.77}, {"member": "C", "note": "The guest's element is taken as diamond, which is not its standard state.", "r²SCAN": 4.67, "r²SCAN+rVV10": 4.83, "PBEsol": 4.8, "RPBE": 4.35}, {"member": "N", "note": "The guest's element is taken as N₂ gas.", "r²SCAN": 4.41, "r²SCAN+rVV10": 4.42, "PBEsol": 4.31, "RPBE": 4.51}, {"member": "O", "note": "The guest's element is taken as O₂ gas.", "r²SCAN": 2.33, "r²SCAN+rVV10": 2.35, "PBEsol": 2.4, "RPBE": 2.57}, {"member": "F", "note": "The guest's element is taken as F₂ gas.", "r²SCAN": 2.94, "r²SCAN+rVV10": 2.98, "PBEsol": 3.26, "RPBE": 3.29}], "agreement": {"margin": 0.03, "all methods": {"on_each_member's_sign": {"agree": 6, "disagree": 0}, "on_each_pair's_order": {"agree": 12, "disagree": 3}}, "r²SCAN+rVV10 against r²SCAN": {"on_each_member's_sign": {"agree": 6, "disagree": 0}, "on_each_pair's_order": {"agree": 14, "disagree": 0, "too_close_to_tell": 1}, "mean_difference": 0.0733, "mean_absolute_difference_as_percent_of_the_mean_size": 2.1, "mean_absolute_difference_in_changes_between_members_as_percent_of_their_mean_size": 6.7}, "PBEsol against r²SCAN": {"on_each_member's_sign": {"agree": 6, "disagree": 0}, "on_each_pair's_order": {"agree": 14, "disagree": 0, "too_close_to_tell": 1}, "mean_difference": 0.075, "mean_absolute_difference_as_percent_of_the_mean_size": 3.2, "mean_absolute_difference_in_changes_between_members_as_percent_of_their_mean_size": 15.2}, "RPBE against r²SCAN": {"on_each_member's_sign": {"agree": 6, "disagree": 0}, "on_each_pair's_order": {"agree": 12, "disagree": 2, "too_close_to_tell": 1}, "mean_difference": 0.02, "mean_absolute_difference_as_percent_of_the_mean_size": 6.1, "mean_absolute_difference_in_changes_between_members_as_percent_of_their_mean_size": 29.2}}}, {"quantity": "the static binding energy of an interstitial guest to the vacancy, positive where they attract, in eV", "methods_and_checks": [{"for": ["H"], "about": "Calculated in VASP, in an ideal crystal, at r²SCAN's structures, which began from learned potentials' searches. The other methods are single points. A check against measurements of hydrogen in metals met our marks for the heats of solution, solubilities and vacancies' binding or dissociation energies."}, {"for": ["B", "C", "N", "O"], "about": "Calculated in VASP, in an ideal crystal, at r²SCAN's structures, which began from learned potentials' searches. The other methods are single points. A check against measurements of B, C, N or O in metals missed our marks for the heats of solution."}, {"for": ["F"], "about": "Calculated in VASP, in an ideal crystal, at r²SCAN's structures, which began from learned potentials' searches. The other methods are single points. We found no sound measurement for this sort of guest and host, so these values are unchecked."}], "members": [{"member": "H", "r²SCAN": 0.95, "r²SCAN+rVV10": 0.97, "PBEsol": 0.94, "RPBE": 0.9}, {"member": "B", "r²SCAN": 2.45, "r²SCAN+rVV10": 2.57, "PBEsol": 2.66, "RPBE": 2.27}, {"member": "C", "r²SCAN": 1.84, "r²SCAN+rVV10": 1.88, "PBEsol": 1.82, "RPBE": 1.7}, {"member": "N", "r²SCAN": 2.19, "r²SCAN+rVV10": 2.29, "PBEsol": 2.3, "RPBE": 2.09}, {"member": "O", "r²SCAN": 3.53, "r²SCAN+rVV10": 3.64, "PBEsol": 3.68, "RPBE": 3.45}, {"member": "F", "r²SCAN": 5.31, "r²SCAN+rVV10": 5.44, "PBEsol": 5.57, "RPBE": 5.24}], "agreement": {"margin": 0.03, "all methods": {"on_each_member's_sign": {"agree": 6, "disagree": 0}, "on_each_pair's_order": {"agree": 15, "disagree": 0}}, "r²SCAN+rVV10 against r²SCAN": {"on_each_member's_sign": {"agree": 6, "disagree": 0}, "on_each_pair's_order": {"agree": 15, "disagree": 0}, "mean_difference": 0.0867, "mean_absolute_difference_as_percent_of_the_mean_size": 3.2, "mean_absolute_difference_in_changes_between_members_as_percent_of_their_mean_size": 2.9}, "PBEsol against r²SCAN": {"on_each_member's_sign": {"agree": 6, "disagree": 0}, "on_each_pair's_order": {"agree": 15, "disagree": 0}, "mean_difference": 0.117, "mean_absolute_difference_as_percent_of_the_mean_size": 4.7, "mean_absolute_difference_in_changes_between_members_as_percent_of_their_mean_size": 7.7}, "RPBE against r²SCAN": {"on_each_member's_sign": {"agree": 6, "disagree": 0}, "on_each_pair's_order": {"agree": 15, "disagree": 0}, "mean_difference": -0.103, "mean_absolute_difference_as_percent_of_the_mean_size": 3.8, "mean_absolute_difference_in_changes_between_members_as_percent_of_their_mean_size": 3.2}}}]}